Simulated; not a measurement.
{"formula": "Y6SeO12", "space_group": "R-3", "property": "lattice thermal conductivity", "of": {"temperature_K": 600}, "method": {"name": "the phonons' Boltzmann equation with three-phonon, four-phonon and isotope scattering, and wave-like tunnelling between branches, on forces from r²SCAN", "program": "The DFT code, phono3py 4.13 and FourPhonon 1.3, with our own scripts for the force constants", "known_error": "In our test of r²SCAN near 300 K on 44 crystals that are bonded in three dimensions, it lay typically 13% above single crystals' measured values and 50% above polycrystals', and one in ten was off by a factor of 2."}, "notes": ["The crystal is taken as perfectly ordered, and any mixing of its elements on one kind of site, as in a solid solution, would usually lower the conductivity, and greatly if their masses differ widely.", "The conductivity is a mean over directions, for the perfect lattice as it is at 0 K, whether or not that survives to this temperature.", "The force constants were fitted to the forces in 74 randomly displaced supercells, with Born charges found by perturbation theory with r²SCAN.", "The strongest bonds set the cubic forces' share, which says little of a loosely held atom.", "The carriers' medians are weighted by the heat that each mode carries, and that of the free path needn't be the product of the other two. These medians follow whichever modes still carry the heat, so more scattering can raise them.", "Branches are counted from the lowest at each wavevector.", "The phonons' mesh has 375 wavevectors, and a listed mode's share of the heat is that of all its equivalent wavevectors together. The modes nearest Γ also stand for the longer waves that the mesh misses, so their shares, and those of the lowest frequencies, depend on the mesh.", "Tunnelling between branches is in the conductivity, and is left out of the shares of the heat and of the medians.", "An element's sites are numbered in the order in which the structure lists them.", "Wavevectors q are in the reciprocal axes of the conventional cell.", "The remaining notes are on the crystal's structure and ground state.", "The gap in r²SCAN is typically 20 to 30% too narrow, by our tests."], "values": {"conductivity_W_per_m_K": 3.1, "conductivity_by_axis_W_per_m_K": {"a": 2.9, "b": 2.9, "c": 3.5}, "isotopically_pure_conductivity_W_per_m_K": 3.1, "conductivity_in_100_nm_grains_W_per_m_K": 2.5, "conductivity_by_axis_within_one_100_nm_grain_W_per_m_K": {"a": 2.3, "b": 2.3, "c": 2.7}, "frequency_below_which_heat_is_carried_in_100_nm_grains_cm-1": {"50%": 76, "90%": 223}, "percent_of_heat_by_the_lowest_three_branches_in_100_nm_grains": 72, "lattice_thermal_diffusivity_mm2_per_s": 1.0, "isochoric_heat_capacity_MJ_per_m3_K": 2.93, "heat_carriers": {"median_free_path_nm": 18, "median_speed_km_per_s": 3.5, "median_lifetime_ps": 4.9, "percent_of_heat_capacity_that_carries_half_the_heat": 0.53}, "frequency_below_which_heat_is_carried_cm-1": {"50%": 72, "90%": 177}, "percent_of_heat_by_frequency_cm-1": {"0 to 50": 29, "50 to 100": 44, "100 to 150": 13, "150 to 200": 6, "200 to 250": 2, "250 to 300": 1, "300 to 350": 0, "350 to 400": 1, "over 400": 4}, "percent_of_heat_by_branch": {"1": 22, "2": 33, "3": 23, "4": 2, "5": 1, "6": 1, "7 to 57": 17}, "modes_that_carry_the_most_heat": [{"branch": 2, "at": "q = (1/5, 0, 0)", "equivalent_wavevectors": 6, "frequency_cm-1": 31, "speed_km_per_s": 3.8, "lifetime_ps": 30, "percent_of_heat": 8.5}, {"branch": 3, "at": "q = (1/5, 0, 0)", "equivalent_wavevectors": 6, "frequency_cm-1": 54, "speed_km_per_s": 6.5, "lifetime_ps": 6.2, "percent_of_heat": 5.3}, {"branch": 3, "at": "q = (0, 1/5, 1/5)", "equivalent_wavevectors": 6, "frequency_cm-1": 74, "speed_km_per_s": 6.6, "lifetime_ps": 6.4, "percent_of_heat": 4.6}, {"branch": 3, "at": "q = (1/5, 0, 1/5)", "equivalent_wavevectors": 6, "frequency_cm-1": 72, "speed_km_per_s": 6.3, "lifetime_ps": 5.5, "percent_of_heat": 3.7}, {"branch": 2, "at": "q = (0, 0, 1/5)", "equivalent_wavevectors": 2, "frequency_cm-1": 28, "speed_km_per_s": 3.8, "lifetime_ps": 38, "percent_of_heat": 3.6}, {"branch": 1, "at": "q = (0, 0, 1/5)", "equivalent_wavevectors": 2, "frequency_cm-1": 28, "speed_km_per_s": 3.8, "lifetime_ps": 38, "percent_of_heat": 3.6}, {"branch": 1, "at": "q = (1/5, 0, 0)", "equivalent_wavevectors": 6, "frequency_cm-1": 28, "speed_km_per_s": 3.5, "lifetime_ps": 12, "percent_of_heat": 2.9}, {"branch": 3, "at": "q = (0, 0, 1/5)", "equivalent_wavevectors": 2, "frequency_cm-1": 49, "speed_km_per_s": 6.7, "lifetime_ps": 9.2, "percent_of_heat": 2.6}], "heat_capacity_weighted_anharmonic_linewidth_percent_of_frequency": 3.8, "cubic_forces_at_classical_thermal_displacements_percent_of_harmonic": 18, "four_phonon_percent_of_heat_carrying_phonons_scattering": 9, "tunnelling_percent_of_conductivity": 20}, "structure": {"cell": {"a": 9.664, "c": 9.29}, "sites": [["Y", "18f", 0.045, 0.2554, 0.6456], ["Se", "3a", 0, 0, 0], ["O", "18f", 0.0337, 0.2266, 0.4033], ["O", "18f", 0.0436, 0.1772, 0.8925]], "relaxed_in": "r²SCAN", "starting_structure": "a guess, made by putting other elements into another crystal's structure, and relaxing or resizing it with learned potentials"}, "ground_state": {"method": "r²SCAN", "program": "dft", "energy_above_hull_meV_per_atom": 8, "magnetic_order": "none"}, "notes_on_the_results": {"notes": ["The conductivity would be 8% higher without four-phonon scattering, and unchanged in the relaxation-time approximation.", "Our own correction for the longest sound waves, which phono3py's mesh samples poorly, gives 14% of the conductivity.", "The grains' walls are taken to scatter every phonon. The conductivity in grains includes 0.61 W/(m K) of tunnelling, which was calculated again with the walls' scattering added to the modes' widths. The values by axis within one grain include tunnelling.", "Tunnelling isn't calculated again for the mean values without four-phonon scattering and with one isotope of each element, but is held at 0.61 W/(m K).", "By the fitted force constants, the lowest optical mode at Γ is 116 cm⁻¹, moving the atoms mostly perpendicular to c, with 92% of its kinetic energy on Y; and the lowest mode of the waves that double the cell, at q = (0, 1/2, 1), is 88 cm⁻¹, moving the atoms mostly perpendicular to c, with 83% of its kinetic energy on Y and 17% on O (10% on O1). A mode can be low because its atoms are heavy, so these shares needn't show which atom is held most loosely.", "A separate calculation of its harmonic spectrum, by frozen waves, found no imaginary mode at its own wavevectors."]}, "run_times": {"this_property": ["Drawing of randomly displaced supercells: 2 s on 4 vCPUs (Intel Xeon).", "r²SCAN single point, 66 runs: from 5 s (57 atoms, 2×2×2 k-mesh) to 25 s (95 atoms, 9 k-points) on 16 vCPUs (AMD EPYC), summing to 12 min.", "r²SCAN single point, 12 runs: from 16 s (57 atoms, 4 k-points) to 19 s (76 atoms, 2 k-points) on 4 vCPUs (AMD EPYC), summing to 3.4 min.", "r²SCAN DFPT permittivity and Born charges with their ground state (19 atoms, 81 k-points, further k-points of its own for the field's response): 16 s on 16 vCPUs (AMD EPYC).", "phono3py and FourPhonon, phonon Boltzmann transport with three-phonon scattering and randomly sampled four-phonon processes, after a fit of force constants to given forces (19 atoms, 375 three-phonon q-points): 7.3 min on 16 vCPUs (Intel Xeon).", "Together these used 5.6 vCPU-hours."]}}